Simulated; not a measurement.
{"series": "Adsorption of compounds of Ru on fluorinated rutile TiO₂(110), with 5.2 terminal F and 5.2 bridging F per nm²", "what_changes": "the ligands", "about": "These values are gathered from the members' own records, and the series may have further members that aren't given here. A pair of members is compared in the methods that have both. The methods disagree on it if two put it in opposite orders, each by more than any stated margin, and it's otherwise too close to tell if one is within that margin. Signs are counted likewise. A percentage is null where the mean size is within the margin. Agreement between methods doesn't show that they're right.", "quantities": [{"quantity": "adsorption energy, in eV", "methods_and_checks": ["Plane-wave PAW DFT, with one adsorbate in a periodic slab's cell. A learned potential proposed the poses, r²SCAN+rVV10 relaxed the best, and the other functionals took its lowest structure, which they relaxed again on metals and left as it was elsewhere, so another form may be lower in them. Each value is for the lowest structure found in which the adsorbate stays whole, counted from the clean slab and the free adsorbate, and is negative for binding. A member that reacted in every start, or in effect in its lowest structure, is missing. Reactions weren't searched for and no barrier was calculated, so a member with no remark on a lower product may be only metastable too. Members can also differ in their cell, as each one's coverage shows, and unlike surfaces in their slab's thickness and in how fully they're ended."], "members": [{"member": "RuO4", "note": "0.9 per nm²; no bond to the surface; counted from a metastable form of the clean slab; its class is unchecked against measurements", "r²SCAN+rVV10": -0.38, "rev-vdW-DF2": -0.23, "RPBE-D3": -0.34, "HSE06-D3": -0.45, "ωB97M-V": -0.36}, {"member": "RuCp2", "note": "0.9 per nm²; no bond to the surface; counted from a metastable form of the clean slab; its class is unchecked against measurements; its own record has a doubt", "r²SCAN+rVV10": -1.03, "rev-vdW-DF2": -0.95, "RPBE-D3": -1.08, "HSE06-D3": -0.81}, {"member": "Ru(EtCp)2", "note": "0.9 per nm²; no bond to the surface; counted from a metastable form of the clean slab; its class is unchecked against measurements; its own record has a doubt", "r²SCAN+rVV10": -1.42, "rev-vdW-DF2": -1.24, "RPBE-D3": -1.38, "HSE06-D3": -1.17}], "agreement": {"margin": 0.05, "all methods": {"on_each_member's_sign": {"agree": 3, "disagree": 0}, "on_each_pair's_order": {"agree": 3, "disagree": 0}}, "rev-vdW-DF2 against r²SCAN+rVV10": {"on_each_member's_sign": {"agree": 3, "disagree": 0}, "on_each_pair's_order": {"agree": 3, "disagree": 0}, "mean_difference": 0.137, "mean_absolute_difference_as_percent_of_the_mean_size": 14.5, "mean_absolute_difference_in_changes_between_members_as_percent_of_their_mean_size": 9.6}, "RPBE-D3 against r²SCAN+rVV10": {"on_each_member's_sign": {"agree": 3, "disagree": 0}, "on_each_pair's_order": {"agree": 3, "disagree": 0}, "mean_difference": 0.01, "mean_absolute_difference_as_percent_of_the_mean_size": 4.6, "mean_absolute_difference_in_changes_between_members_as_percent_of_their_mean_size": 8.7}, "HSE06-D3 against r²SCAN+rVV10": {"on_each_member's_sign": {"agree": 3, "disagree": 0}, "on_each_pair's_order": {"agree": 3, "disagree": 0}, "mean_difference": 0.133, "mean_absolute_difference_as_percent_of_the_mean_size": 19.1, "mean_absolute_difference_in_changes_between_members_as_percent_of_their_mean_size": 30.8}}}]}